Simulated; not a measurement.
{"series": "Core-level shifts of the host's atoms around a guest on a site of Sn in rutile SnO₂", "what_changes": "the guest and the charge, and with them at times the shape or the kind of site", "about": "These values are gathered from the members' own records, and the series may have further members that aren't given here. A pair of members is compared in the methods that have both. The methods disagree on it if two put it in opposite orders, each by more than any stated margin, and it's otherwise too close to tell if one is within that margin. Signs are counted likewise. A percentage is null where the mean size is within the margin. Agreement between methods doesn't show that they're right.", "quantities": [{"quantity": "the Sn 3d shift of the defect's own Sn, or else of the one whose bonds it changes most, or if our count of bonds finds none, of the one within 5.5 Å that has the largest initial-state shift, against its own site in the perfect crystal (or, if it's on none, the mean of the sites), in eV", "methods_and_checks": ["Each is a ΔSCF shift in VASP, with a whole core hole, on r²SCAN's structure in a cell of 120 sites, and is positive for a higher binding energy. A small v is a vacancy. This method missed its lab check: r²SCAN's shifts of hosts' atoms were a mean 56% off those measured for the same bonds at surfaces, at interfaces and in films, mostly too large at charged defects and too small at neutral ones, and its shifts of guests were 89% off. That of Si–H in silicon had the wrong sign, and no metal's line was checked."], "members": [{"member": "Ag_Sn(+1)", "note": "The Sn is on or near a site of its own, 3.2 Å from the nearest part of the defect, and has 6 O at 2.05 to 2.08 Å. It was chosen for its initial-state shift.", "r²SCAN": 0.27, "HSE06": 0.33, "PBEsol": 0.23}, {"member": "Al_Sn(-1)", "note": "The Sn is on or near a site of its own, 3.1 Å from the nearest part of the defect, and has 6 O at 2.05 to 2.10 Å. It was chosen for its initial-state shift.", "r²SCAN": -0.39, "HSE06": -0.4, "PBEsol": -0.38}, {"member": "As_Sn(+1)", "note": "The Sn is on or near a site of its own, 3.2 Å from the nearest part of the defect, and has 6 O at 2.03 to 2.13 Å. It was chosen for its initial-state shift.", "r²SCAN": 0.54, "HSE06": 0.55, "PBEsol": 0.51}, {"member": "Au_Sn(+1)", "note": "The Sn is on or near a site of its own, 3.2 Å from the nearest part of the defect, and has 6 O at 2.05 to 2.09 Å. It was chosen for its initial-state shift.", "r²SCAN": 0.34, "HSE06": 0.36, "PBEsol": 0.31}, {"member": "Bi_Sn(+1)", "note": "The Sn is on or near a site of its own, 3.2 Å from the nearest part of the defect, and has 6 O at 2.05 to 2.09 Å. It was chosen for its initial-state shift.", "r²SCAN": 0.41, "HSE06": 0.42, "PBEsol": 0.39}, {"member": "Bi_Sn(-1)", "note": "The Sn is on or near a site of its own, 3.3 Å from the nearest part of the defect, and has 6 O at 2.01 to 2.09 Å. It was chosen for its initial-state shift.", "r²SCAN": -0.57, "HSE06": -0.59, "PBEsol": -0.5}, {"member": "Ca_Sn(-2)", "note": "The Sn is on or near a site of its own, 3.2 Å from the nearest part of the defect, and has 6 O at 1.99 to 2.09 Å. It was chosen for its initial-state shift.", "r²SCAN": -1.03, "HSE06": -1.04, "PBEsol": -0.97}, {"member": "Cd_Sn(-2)", "note": "The Sn is on or near a site of its own, 3.2 Å from the nearest part of the defect, and has 6 O at 1.99 to 2.09 Å. It was chosen for its initial-state shift.", "r²SCAN": -1.03, "HSE06": -1.04, "PBEsol": -0.97}, {"member": "Ga_Sn(-1)", "note": "The Sn is on or near a site of its own, 3.1 Å from the nearest part of the defect, and has 6 O at 2.05 to 2.09 Å. It was chosen for its initial-state shift.", "r²SCAN": -0.44, "HSE06": -0.45, "PBEsol": -0.42}, {"member": "Hf_Sn(0)", "note": "The Sn is on or near a site of its own, 3.7 Å from the nearest part of the defect, and has 6 O at 2.05 to 2.07 Å. It was chosen for its initial-state shift.", "r²SCAN": -0.01, "HSE06": -0.01, "PBEsol": -0.01}, {"member": "Hg_Sn(-2)", "note": "The Sn is on or near a site of its own, 3.2 Å from the nearest part of the defect, and has 6 O at 1.98 to 2.09 Å. It was chosen for its initial-state shift.", "r²SCAN": -1.06, "HSE06": -1.07, "PBEsol": -0.99}, {"member": "In_Sn(-1)", "note": "The Sn is on or near a site of its own, 3.2 Å from the nearest part of the defect, and has 6 O at 2.03 to 2.08 Å. It was chosen for its initial-state shift.", "r²SCAN": -0.51, "HSE06": -0.52, "PBEsol": -0.48}, {"member": "Mg_Sn(-2)", "note": "The Sn is on or near a site of its own, 3.1 Å from the nearest part of the defect, and has 6 O at 2.01 to 2.11 Å. It was chosen for its initial-state shift.", "r²SCAN": -0.96, "HSE06": -0.96, "PBEsol": -0.91}, {"member": "Mo_Sn(+2)", "note": "The Sn is on or near a site of its own, 3.2 Å from the nearest part of the defect, and has 6 O at 2.02 to 2.18 Å. It was chosen for its initial-state shift.", "r²SCAN": 0.98, "HSE06": 1.01, "PBEsol": 0.92}, {"member": "Nb_Sn(+1)", "note": "The Sn is on or near a site of its own, 3.2 Å from the nearest part of the defect, and has 6 O at 2.04 to 2.12 Å. It was chosen for its initial-state shift.", "r²SCAN": 0.5, "HSE06": 0.52, "PBEsol": 0.48}, {"member": "Ni_Sn(0)", "note": "The Sn is on or near a site of its own, 4.8 Å from the nearest part of the defect, and has 6 O at 2.05 to 2.07 Å. It was chosen for its initial-state shift.", "r²SCAN": -0.04, "HSE06": -0.03, "PBEsol": -0.03}, {"member": "Os_Sn(+2)", "note": "The Sn is on or near a site of its own, 3.8 Å from the nearest part of the defect, and has 6 O at 2.04 to 2.25 Å. It was chosen for its initial-state shift.", "r²SCAN": 0.75, "HSE06": 0.77, "PBEsol": 0.72}, {"member": "Pd_Sn(0)", "note": "The Sn is on or near a site of its own, 3.2 Å from the nearest part of the defect, and has 6 O at 2.05 to 2.07 Å. It was chosen for its initial-state shift.", "r²SCAN": -0.09, "HSE06": -0.08, "PBEsol": -0.1}, {"member": "Pt_Sn(0)", "note": "The Sn is on or near a site of its own, 3.2 Å from the nearest part of the defect, and has 6 O at 2.05 to 2.07 Å. It was chosen for its initial-state shift.", "r²SCAN": -0.09, "HSE06": -0.08, "PBEsol": -0.1}, {"member": "Re_Sn(+3)", "note": "The Sn is on or near a site of its own, 3.2 Å from the nearest part of the defect, and has 6 O at 2.02 to 2.23 Å. It was chosen for its initial-state shift. With the hole the lowest empty level lies only 0.19 eV in r²SCAN and 0.04 eV in PBEsol above the highest filled one, at this k-point. So some charge may have fallen towards that hole, or another final state may lie close by, and this shift is less sure.", "r²SCAN": 1.39, "HSE06": 1.44, "PBEsol": 1.3}, {"member": "Rh_Sn(-1)", "note": "The Sn is on or near a site of its own, 3.2 Å from the nearest part of the defect, and has 6 O at 2.04 to 2.09 Å. It was chosen for its initial-state shift.", "r²SCAN": -0.57, "HSE06": -0.55, "PBEsol": -0.56}, {"member": "Sb_Sn(+1)", "note": "The Sn is on or near a site of its own, 3.2 Å from the nearest part of the defect, and has 6 O at 2.05 to 2.11 Å. It was chosen for its initial-state shift.", "r²SCAN": 0.49, "HSE06": 0.5, "PBEsol": 0.46}, {"member": "Sc_Sn(-1)", "note": "The Sn is on or near a site of its own, 3.2 Å from the nearest part of the defect, and has 6 O at 2.04 to 2.08 Å. It was chosen for its initial-state shift.", "r²SCAN": -0.49, "HSE06": -0.49, "PBEsol": -0.46}, {"member": "Si_Sn(0)", "note": "The Sn is on or near a site of its own, 3.1 Å from the nearest part of the defect, and has 6 O at 2.04 to 2.11 Å. It was chosen for its initial-state shift.", "r²SCAN": 0.14, "HSE06": 0.14, "PBEsol": 0.12}, {"member": "Ta_Sn(+1)", "note": "The Sn is on or near a site of its own, 3.2 Å from the nearest part of the defect, and has 6 O at 2.04 to 2.12 Å. It was chosen for its initial-state shift.", "r²SCAN": 0.52, "HSE06": 0.53, "PBEsol": 0.49}, {"member": "Ti_Sn(0)", "note": "The Sn is on or near a site of its own, 3.2 Å from the nearest part of the defect, and has 6 O at 2.05 to 2.09 Å. It was chosen for its initial-state shift.", "r²SCAN": 0.03, "HSE06": 0.04, "PBEsol": 0.03}, {"member": "V_Sn(+1)", "note": "The Sn is on or near a site of its own, 3.2 Å from the nearest part of the defect, and has 6 O at 2.03 to 2.15 Å. It was chosen for its initial-state shift.", "r²SCAN": 0.52, "HSE06": 0.55, "PBEsol": 0.49}, {"member": "W_Sn(+2)", "note": "The Sn is on or near a site of its own, 3.2 Å from the nearest part of the defect, and has 6 O at 2.03 to 2.18 Å. It was chosen for its initial-state shift.", "r²SCAN": 0.99, "HSE06": 1.02, "PBEsol": 0.93}, {"member": "Y_Sn(-1)", "note": "The Sn is on or near a site of its own, 3.2 Å from the nearest part of the defect, and has 6 O at 2.02 to 2.08 Å. It was chosen for its initial-state shift.", "r²SCAN": -0.55, "HSE06": -0.55, "PBEsol": -0.51}, {"member": "Zn_Sn(-2)", "note": "The Sn is on or near a site of its own, 3.1 Å from the nearest part of the defect, and has 6 O at 2.01 to 2.10 Å. It was chosen for its initial-state shift.", "r²SCAN": -0.98, "HSE06": -0.99, "PBEsol": -0.92}, {"member": "Zr_Sn(0)", "note": "The Sn is on or near a site of its own, 3.7 Å from the nearest part of the defect, and has 6 O at 2.05 to 2.07 Å. It was chosen for its initial-state shift.", "r²SCAN": -0.01, "HSE06": -0.01, "PBEsol": -0.01}], "agreement": {"margin": 0.1, "all methods": {"on_each_member's_sign": {"agree": 25, "disagree": 0, "too_close_to_tell": 6}, "on_each_pair's_order": {"agree": 405, "disagree": 0, "too_close_to_tell": 60}}, "HSE06 against r²SCAN": {"on_each_member's_sign": {"agree": 25, "disagree": 0, "too_close_to_tell": 6}, "on_each_pair's_order": {"agree": 409, "disagree": 0, "too_close_to_tell": 56}, "mean_difference": 0.00871, "mean_absolute_difference_as_percent_of_the_mean_size": 2.7, "mean_absolute_difference_in_changes_between_members_as_percent_of_their_mean_size": 2.6}, "PBEsol against r²SCAN": {"on_each_member's_sign": {"agree": 25, "disagree": 0, "too_close_to_tell": 6}, "on_each_pair's_order": {"agree": 407, "disagree": 0, "too_close_to_tell": 58}, "mean_difference": 0.000323, "mean_absolute_difference_as_percent_of_the_mean_size": 6.2, "mean_absolute_difference_in_changes_between_members_as_percent_of_their_mean_size": 6.2}}}, {"quantity": "the O 1s shift of any O that is bonded to H, or else of the defect's own O, or else of the one whose bonds it changes most, or if our count of bonds finds none, of the one within 5.5 Å that has the largest initial-state shift, against its own site in the perfect crystal (or, if it's on none, the mean of the sites), in eV", "methods_and_checks": ["Each is a ΔSCF shift in VASP, with a whole core hole, on r²SCAN's structure in a cell of 120 sites, and is positive for a higher binding energy. A small v is a vacancy. This method missed its lab check: r²SCAN's shifts of hosts' atoms were a mean 56% off those measured for the same bonds at surfaces, at interfaces and in films, mostly too large at charged defects and too small at neutral ones, and its shifts of guests were 89% off. That of Si–H in silicon had the wrong sign, and no metal's line was checked."], "members": [{"member": "Al_Sn(-1)", "note": "The O is on or near a site of its own, 2.0 Å from the nearest part of the defect, and has 1 Al at 1.95 Å and 2 Sn at 2.04 to 2.06 Å.", "r²SCAN": -0.73, "HSE06": -0.75, "PBEsol": -0.68}, {"member": "As_Sn(+1)", "note": "The O is on or near a site of its own, 1.9 Å from the nearest part of the defect, and has 1 As at 1.88 Å and 2 Sn at 2.13 to 2.15 Å.", "r²SCAN": 0.72, "HSE06": 0.73, "PBEsol": 0.67}, {"member": "Au_Sn(+1)", "note": "The O is on or near a site of its own, 2.0 Å from the nearest part of the defect, and has 1 Au at 2.02 Å and 2 Sn at 2.09 to 2.11 Å. With the hole the lowest empty level lies only 0.14 eV in PBEsol above the highest filled one, at this k-point, and the far atoms feel only part of the charge that they do of a hole in the perfect crystal (69% in PBEsol). So some charge may have fallen towards that hole, or another final state may lie close by, and this shift is less sure.", "r²SCAN": 0.66, "HSE06": 0.73, "PBEsol": 0.66}, {"member": "Bi_Sn(+1)", "note": "The O is on or near a site of its own, 2.1 Å from the nearest part of the defect, and has 2 Sn at 2.09 Å and 1 Bi at 2.10 Å.", "r²SCAN": 0.57, "HSE06": 0.62, "PBEsol": 0.54}, {"member": "Bi_Sn(-1)", "note": "The O is on or near a site of its own, 2.3 Å from the nearest part of the defect, and has 2 Sn at 2.00 to 2.01 Å and 1 Bi at 2.27 Å.", "r²SCAN": -1.02, "HSE06": -1.07, "PBEsol": -0.88}, {"member": "Ca_Sn(-2)", "note": "The O is on or near a site of its own, 2.2 Å from the nearest part of the defect, and has 2 Sn at 1.97 to 1.99 Å and 1 Ca at 2.25 Å.", "r²SCAN": -1.62, "HSE06": -1.64, "PBEsol": -1.53}, {"member": "Cd_Sn(-2)", "note": "The O is on or near a site of its own, 2.2 Å from the nearest part of the defect, and has 2 Sn at 1.97 to 1.99 Å and 1 Cd at 2.24 Å.", "r²SCAN": -1.57, "HSE06": -1.59, "PBEsol": -1.47}, {"member": "Ga_Sn(-1)", "note": "The O is on or near a site of its own, 2.0 Å from the nearest part of the defect, and has 1 Ga at 2.01 Å and 2 Sn at 2.03 to 2.05 Å.", "r²SCAN": -0.76, "HSE06": -0.77, "PBEsol": -0.7}, {"member": "Hf_Sn(0)", "note": "The O is on or near a site of its own, 2.1 Å from the nearest part of the defect, and has 2 Sn at 2.05 to 2.07 Å and 1 Hf at 2.08 Å.", "r²SCAN": -0.14, "HSE06": -0.14, "PBEsol": -0.13}, {"member": "Hg_Sn(-2)", "note": "The O is on or near a site of its own, 2.3 Å from the nearest part of the defect, and has 2 Sn at 1.97 to 1.98 Å and 1 Hg at 2.29 Å.", "r²SCAN": -1.66, "HSE06": -1.66, "PBEsol": -1.53}, {"member": "In_Sn(-1)", "note": "The O is on or near a site of its own, 2.1 Å from the nearest part of the defect, and has 2 Sn at 2.01 to 2.03 Å and 1 In at 2.15 Å.", "r²SCAN": -0.79, "HSE06": -0.8, "PBEsol": -0.74}, {"member": "Mg_Sn(-2)", "note": "The O is on or near a site of its own, 2.1 Å from the nearest part of the defect, and has 2 Sn at 1.99 to 2.01 Å and 1 Mg at 2.09 Å.", "r²SCAN": -1.51, "HSE06": -1.54, "PBEsol": -1.43}, {"member": "Mo_Sn(+2)", "note": "The O is on or near a site of its own, 1.9 Å from the nearest part of the defect, and has 1 Mo at 1.92 Å and 2 Sn at 2.17 to 2.18 Å.", "r²SCAN": 0.99, "HSE06": 1.06, "PBEsol": 0.92}, {"member": "Nb_Sn(+1)", "note": "The O is on or near a site of its own, 2.0 Å from the nearest part of the defect, and has 1 Nb at 1.99 Å and 2 Sn at 2.11 to 2.12 Å.", "r²SCAN": 0.45, "HSE06": 0.49, "PBEsol": 0.43}, {"member": "Ni_Sn(0)", "note": "The O is on or near a site of its own, 1.9 Å from the nearest part of the defect, and has 1 Ni at 1.93 Å and 2 Sn at 2.08 to 2.09 Å. With the hole the lowest empty level lies only 0.18 eV in PBEsol above the highest filled one, at this k-point. So some charge may have fallen towards that hole, or another final state may lie close by, and this shift is less sure.", "r²SCAN": -0.34, "HSE06": -0.3, "PBEsol": -0.31}, {"member": "Os_Sn(+2)", "note": "The O is on or near a site of its own, 1.9 Å from the nearest part of the defect, and has 1 Os at 1.87 Å and 2 Sn at 2.25 Å. With the hole the lowest empty level lies only 0.20 eV in r²SCAN and 0.11 eV in PBEsol above the highest filled one, at this k-point, and the far atoms feel only part of the charge that they do of a hole in the perfect crystal (69% in PBEsol). So some charge may have fallen towards that hole, or another final state may lie close by, and this shift is less sure.", "r²SCAN": 1.29, "HSE06": 1.38, "PBEsol": 1.23}, {"member": "Pd_Sn(0)", "note": "The O is on or near a site of its own, 2.0 Å from the nearest part of the defect, and has 1 Pd at 2.02 Å and 2 Sn at 2.07 Å.", "r²SCAN": -0.13, "HSE06": -0.09, "PBEsol": -0.07}, {"member": "Pt_Sn(0)", "note": "The O is on or near a site of its own, 2.0 Å from the nearest part of the defect, and has 1 Pt at 2.03 Å and 2 Sn at 2.07 Å.", "r²SCAN": 0.07, "HSE06": 0.1, "PBEsol": 0.14}, {"member": "Re_Sn(+3)", "note": "The O is on or near a site of its own, 1.9 Å from the nearest part of the defect, and has 1 Re at 1.88 Å and 2 Sn at 2.23 Å. With the hole the lowest empty level lies only 0.05 eV in r²SCAN and 0.02 eV in PBEsol above the highest filled one, at this k-point, and the far atoms feel only part of the charge that they do of a hole in the perfect crystal (65% in PBEsol). So some charge may have fallen towards that hole, or another final state may lie close by, and this shift is less sure.", "r²SCAN": 1.63, "HSE06": 1.75, "PBEsol": 1.52}, {"member": "Rh_Sn(-1)", "note": "The O is on or near a site of its own, 2.1 Å from the nearest part of the defect, and has 2 Sn at 2.03 to 2.04 Å and 1 Rh at 2.05 Å.", "r²SCAN": -0.74, "HSE06": -0.73, "PBEsol": -0.63}, {"member": "Sb_Sn(+1)", "note": "The O is on or near a site of its own, 2.0 Å from the nearest part of the defect, and has 1 Sb at 2.00 Å and 2 Sn at 2.11 Å.", "r²SCAN": 0.76, "HSE06": 0.78, "PBEsol": 0.71}, {"member": "Sc_Sn(-1)", "note": "The O is on or near a site of its own, 2.1 Å from the nearest part of the defect, and has 2 Sn at 2.02 to 2.04 Å and 1 Sc at 2.10 Å.", "r²SCAN": -0.88, "HSE06": -0.88, "PBEsol": -0.83}, {"member": "Si_Sn(0)", "note": "The O is on or near a site of its own, 1.9 Å from the nearest part of the defect, and has 1 Si at 1.88 Å and 2 Sn at 2.11 Å.", "r²SCAN": -0.12, "HSE06": -0.13, "PBEsol": -0.1}, {"member": "Ta_Sn(+1)", "note": "The O is on or near a site of its own, 2.0 Å from the nearest part of the defect, and has 1 Ta at 2.00 Å and 2 Sn at 2.11 to 2.12 Å.", "r²SCAN": 0.54, "HSE06": 0.56, "PBEsol": 0.51}, {"member": "Ti_Sn(0)", "note": "The O is on or near a site of its own, 2.0 Å from the nearest part of the defect, and has 1 Ti at 2.00 Å and 2 Sn at 2.08 Å.", "r²SCAN": -0.31, "HSE06": -0.28, "PBEsol": -0.3}, {"member": "V_Sn(+1)", "note": "The O is on or near a site of its own, 1.9 Å from the nearest part of the defect, and has 1 V at 1.88 Å and 2 Sn at 2.14 to 2.15 Å.", "r²SCAN": 0.24, "HSE06": 0.31, "PBEsol": 0.21}, {"member": "W_Sn(+2)", "note": "The O is on or near a site of its own, 1.9 Å from the nearest part of the defect, and has 1 W at 1.93 Å and 2 Sn at 2.17 to 2.18 Å.", "r²SCAN": 1.16, "HSE06": 1.2, "PBEsol": 1.08}, {"member": "Y_Sn(-1)", "note": "The O is on or near a site of its own, 2.2 Å from the nearest part of the defect, and has 2 Sn at 2.00 to 2.02 Å and 1 Y at 2.21 Å.", "r²SCAN": -0.92, "HSE06": -0.93, "PBEsol": -0.86}, {"member": "Zn_Sn(-2)", "note": "The O is on or near a site of its own, 2.1 Å from the nearest part of the defect, and has 2 Sn at 1.99 to 2.01 Å and 1 Zn at 2.11 Å.", "r²SCAN": -1.52, "HSE06": -1.54, "PBEsol": -1.41}, {"member": "Zr_Sn(0)", "note": "The O is on or near a site of its own, 2.1 Å from the nearest part of the defect, and has 2 Sn at 2.05 to 2.07 Å and 1 Zr at 2.09 Å.", "r²SCAN": -0.19, "HSE06": -0.18, "PBEsol": -0.17}], "agreement": {"margin": 0.1, "all methods": {"on_each_member's_sign": {"agree": 27, "disagree": 0, "too_close_to_tell": 3}, "on_each_pair's_order": {"agree": 401, "disagree": 0, "too_close_to_tell": 34}}, "HSE06 against r²SCAN": {"on_each_member's_sign": {"agree": 28, "disagree": 0, "too_close_to_tell": 2}, "on_each_pair's_order": {"agree": 404, "disagree": 0, "too_close_to_tell": 31}, "mean_difference": 0.0187, "mean_absolute_difference_as_percent_of_the_mean_size": 4.0, "mean_absolute_difference_in_changes_between_members_as_percent_of_their_mean_size": 4.0}, "PBEsol against r²SCAN": {"on_each_member's_sign": {"agree": 27, "disagree": 0, "too_close_to_tell": 3}, "on_each_pair's_order": {"agree": 402, "disagree": 0, "too_close_to_tell": 33}, "mean_difference": 0.024, "mean_absolute_difference_as_percent_of_the_mean_size": 7.4, "mean_absolute_difference_in_changes_between_members_as_percent_of_their_mean_size": 7.1}}}]}